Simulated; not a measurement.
{"property": "binding of a point defect to a dislocation", "host": "Ta", "host_structure": "bcc", "dislocation": "1/2⟨111⟩ 71° mixed dislocation", "burgers_vector": "1/2⟨111⟩, 2.84 Å long", "line": "⟨111⟩", "glide_plane": "{110}", "defect": "interstitial Ta", "series": ["Interstitials at the 1/2⟨111⟩ 71° mixed dislocation in Ta, by defect", "Interstitial Ta at the dislocations of Ta, by dislocation", "Interstitial Ta at the 1/2⟨111⟩ 71° mixed dislocation in bcc elements, by host"], "definition": "The defect's energy in the perfect crystal less that at its best place found at the core, each over the same cell without it, so that a positive value means attraction. The defect is defined by the atoms added and removed, and may take any shape.", "cell": "A periodic cell of 414 atoms, 8.5 Å long along the line, has two straight dislocations of opposite sign. Each lies 19 Å from the nearest other, and the cell was strained to cancel its mean normal stresses across the line, which leaves shear stresses of up to 0.2 GPa. One dislocation takes the defect.", "method": "Plane-wave PAW DFT in our DFT code, at 0 K, with no vibrations or spin–orbit coupling. Every run has a cutoff of 330 eV (the middle of its fade, and below the program's default for many elements), with our DFT code's larger frozen core for Ta, and Gaussian smearing of 0.25 eV. PBEsol relaxed the structures, at its own lattice. The values in r²SCAN and RPBE are single points on those, scaled to each one's own volume. Each supercell's energy follows our DFT code's search for lower electronic states, magnetic ones included. The reference is a perfect supercell of 216 atoms with the same length along the line. Forces are under 0.02 eV/Å, with the atoms over 11 Å across the line from the defect held, on a 1×1×2 k-mesh that is shifted by a quarter step. Half-shifted meshes of 2×2×7 and 3×3×7 in the two cells, run from the same moments with no new search, change PBEsol's binding by +0.00 eV, which is added to each method's value. They also decide between places within 0.08 eV.", "search": "At the core the learned potential PET-MAD made 96 relaxations, from unlike hollows and other places and from random leaps. DFT relaxed 1 structures: the lowest of those. The perfect crystal was searched likewise, with 4 in DFT.", "known_errors": "This kind of calculation narrowly missed its check against measurements. r²SCAN gave 9 of 13 bindings within a factor of 1.5 (median error 18%), while H in Al, N in Fe, O in Ta and Ag in Al were 36 to 70% too weak. Differences between like cases had 13 of 16 signs right, but a median error of 53%, where 50% was allowed. That covers only the hosts Al, Fe, Ni, Cu, Ag, Ta and W. In a test with embedded-atom potentials, this cell bound a vacancy 14% more strongly in W and 15% more strongly in Fe than a cell over twice as wide. In 5 DFT repeats, a line at least half as long again changed the binding by 0.015 eV (3%) on average. In 11 random cases, a search twice as wide and from another seed changed none by over 0.03 eV (3%). On nine bindings in Al, Cu, Mo and W, eight of them in smaller cells, r²SCAN in VASP differed by 0.012 eV (2%) on average, and by at most 0.035 eV (9%). On 27 in Al, Nb and Ta it differed by 0.029 eV (4%) on average, and most for Fe, whose moments differed too: by 0.12 eV (14%) in Ta, and by 0.23 eV in Nb, where our DFT code found no binding. In 58 tests of r²SCAN, PBEsol and RPBE on small cells, these settings gave forces within 0.5% of those at 600 eV with the default cores.", "doubts": ["Some of these results are doubtful; see the notes after them."], "binding_energy_eV": {"PBEsol": 3.98, "r²SCAN": 3.89, "RPBE": 3.85}, "agreement": "All find attraction. They span 0.13 eV, or 3% of their mean size.", "structures_in_PBEsol": {"about": "Of the main states. Atoms are given in Å from the middle of the defect, with z along the line, and at the core y normal to {110}. The crystal's nearest neighbours are 2.84 Å apart. An interstitial's clean site is the six nearest atoms of the clean cell.", "clean_core": {"atoms_unlike_the_crystal's_by_common_neighbour_analysis_in_2.84_ang_of_line": {"other": 4}}, "at_the_core": {"ang_from_the_core's_middle": 1.7, "side": "away from the extra half-plane (stretched)", "clean_site's_Voronoi_volume_percent_over_the_crystal's": 6.5, "nearest_atoms": "a central Ta with 10 Ta at 2.53–3.16 Å", "host_atoms_that_moved_over_0.3_bonds": 1, "moment_added_to_the_cell_muB": 0.0, "atoms": ["Ta 0.12 -0.01 0.05", "Ta -2.26 0.07 -0.83", "Ta 2.52 0.19 0.81", "Ta 0.21 2.39 -1.39", "Ta -1.12 -2.36 1.00", "Ta -1.50 0.20 2.37", "Ta 0.30 2.41 1.54", "Ta 1.46 -2.35 -0.90", "Ta 1.99 0.20 -2.19", "Ta -1.00 -2.29 -1.83", "Ta 1.34 -2.21 1.92", "Ta -0.88 0.22 -3.29", "Ta -2.65 2.46 0.49", "Ta 1.82 0.19 3.52", "Ta 3.19 2.57 -0.36", "Ta -3.59 -2.24 0.11"]}, "in_the_perfect_crystal": {"nearest_atoms": "10 Ta at 0.57–3.18 Å from the defect's middle", "host_atoms_that_moved_over_0.3_bonds": 2, "moment_added_to_the_cell_muB": 0.0, "atoms": ["Ta -0.27 0.47 0.19", "Ta 0.88 -1.52 -0.62", "Ta 0.38 -0.66 2.61", "Ta -2.36 -0.66 -1.24", "Ta 1.76 1.71 -1.24", "Ta -1.04 1.80 -2.15", "Ta -1.41 2.45 1.00", "Ta 1.70 1.80 1.70", "Ta -2.41 -0.57 1.70", "Ta 0.32 -0.56 -3.12", "Ta -1.06 -2.93 0.74", "Ta 3.07 -0.55 0.74", "Ta 1.73 -3.01 1.65", "Ta -1.00 -3.00 -2.19", "Ta 3.10 -0.64 -2.19", "Ta -0.99 1.72 3.60", "Ta 0.40 4.09 -0.27", "Ta -3.74 1.70 -0.27"]}}, "notes_on_the_results": {"doubts": ["A self-interstitial's strain reaches much farther than those of the solutes on which the cells were tested. A dislocation with an edge component can absorb it as a step of climb, so the value is for one in each cell's length of line."]}, "run_times": ["PBEsol relaxation of the host alone in the dipole's cell, with a search for lower electronic states, in our DFT code (414 atoms): 94 s on one H200.", "a search of a defect's sites and shapes, with the learned potential PET-MAD, 2 runs (216 to 414 atoms): 443 to 482 s each on 16 vCPUs (AMD EPYC).", "PBEsol relaxation of the defect in the dipole's cell, with a search for lower electronic states, in our DFT code (415 atoms): 94 s on one H100.", "PBEsol single point of the host alone in the dipole's cell, on a finer mesh, in our DFT code (414 atoms): 33 s on one H200.", "PBEsol single point of the defect in the dipole's cell, on a finer mesh, in our DFT code (415 atoms): 29 s on one H100.", "r²SCAN single point of the defect in the dipole's cell, with a search for lower electronic states, in our DFT code (415 atoms): 127 s on one H100.", "r²SCAN single point of the host alone in the dipole's cell, with a search for lower electronic states, in our DFT code (414 atoms): 128 s on one H100.", "RPBE single point of the defect in the dipole's cell, with a search for lower electronic states, in our DFT code (415 atoms): 69 s on one H100.", "RPBE single point of the host alone in the dipole's cell, with a search for lower electronic states, in our DFT code (414 atoms): 69 s on one H200.", "PBEsol relaxation of the host alone in the perfect supercell, with a search for lower electronic states, in our DFT code (216 atoms): 680 s on 16 vCPUs (AMD EPYC).", "PBEsol relaxation of the defect in the perfect supercell, with a search for lower electronic states, in our DFT code, 4 runs (217 atoms): 28 to 31 s each on one H100.", "PBEsol single point of the host alone in the perfect supercell, on a finer mesh, in our DFT code (216 atoms): 20 s on one H200.", "PBEsol single point of the defect in the perfect supercell, on a finer mesh, in our DFT code, 2 runs (217 atoms): 18 to 20 s each on one H100.", "r²SCAN single point of the defect in the perfect supercell, with a search for lower electronic states, in our DFT code (217 atoms): 40 s on one H100.", "r²SCAN single point of the host alone in the perfect supercell, with a search for lower electronic states, in our DFT code (216 atoms): 1,587 s on 16 vCPUs (AMD EPYC).", "RPBE single point of the defect in the perfect supercell, with a search for lower electronic states, in our DFT code (217 atoms): 25 s on one H100.", "RPBE single point of the host alone in the perfect supercell, with a search for lower electronic states, in our DFT code (216 atoms): 688 s on 16 vCPUs (AMD EPYC)."]}